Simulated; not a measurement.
{"subject": "Diffusion of P along the coincidence interface of Rh(111) with O-terminated α-quartz SiO2(0001)", "series": ["Solutes and the host's own atoms diffusing along the coincidence interface of Rh(111) with O-terminated α-quartz SiO2(0001), in which the moving element changes", "Diffusion of P along interfaces of Rh (fcc), in which the liner or cap changes"], "method": "Plane-wave PAW r²SCAN, at a cutoff of 540 eV, with no spin–orbit coupling, zero-point energy, tunnelling or entropy. The periodic cell has 160 sites and one defect, 9.7 Å from its images. Its size is fixed, as are the atoms at its second interface, 14.8 Å away through the Rh and 11.1 Å on the other side. The perfect crystal's cell has 108 sites, and meshes that are about as dense. A learned potential proposed the defect's forms and the hops between them, some of several atoms at once, from 4.5 Å into the Rh, where heights are negative, to 1.0 Å beyond the interface. The guest wasn't tried on the sites of the SiO2 or inside that, where it may lie lower. An optimiser of ours then relaxed on r²SCAN's forces the forms that might be lowest, and the forms and saddles of the lowest routes, aiming at 0.03 eV/Å, on 6 k-points and with a Gaussian smearing of 0.25 eV. Those runs had no spin. It passed by those of the host's hops that the potential, corrected by the case's DFT results, put about 0.3 eV or more under their route's top. For some lesser hop it found only a path that stays under the route's top, and no saddle. Hops in which atoms pass from site to site in a ring round the cell were left out. Each relaxed hop was traced from end to end, in steps that move no atom by more than about 1 Å, so a short one may have no points but its ends and its top. No frequencies were calculated. Each energy is a single point on 28 k-points, with a search for lower electronic states, extrapolated from a smearing of 0.15 eV. There the program solves a few k-points and interpolates to the rest, and the search's trials take a coarser mesh. The other methods are such single points on r²SCAN's deciding structures, on 28 k-points, scaled to their own volume of Rh: PBEsol (510 eV, lengths × 0.9943) and RPBE (510 eV, lengths × 1.0142). Lengths, charges and moments are r²SCAN's. A route is a chain of hops that carries P on without end, at least partly along the named direction, and its migration barrier is its highest point over that defect's lowest form. A guest and its vacancy or extra atom travel together, within about half the cell's width, so routes on which they part are left out. Each activation energy counts from the lowest state in its own cell, so where the interface binds the mover it can have a higher one than the crystal and still carry more. An activation energy adds the cost of forming that defect from the lowest state of P in the same cell, with the host's atoms taken from or given to the perfect crystal.", "known_errors": "In random cases without a gap, a second search, twice as hard and on another potential, changed the easiest direction's value by 0.03 eV on average (2% of the mean value), and by over 0.1 eV in 4 of 32, and the other direction's by 0.02 eV on average (1% of the mean value), and by over 0.1 eV in 3 of 32. In tests, mostly of metals' grain boundaries, a new search in a cell of about twice the area changed the easiest direction's value by 0.15 eV on average (8% of the mean value), and by over 0.1 eV in 7 of 12, and the other direction's by 0.13 eV on average (6% of the mean value), and by over 0.1 eV in 3 of 11. One ordered boundary or interface at 0 K isn't a real one, which is more disordered and has many routes.", "lab_check": "This sort missed its lab check, of activation energies along wires' interfaces. Differences between liners or caps were off by 0.39 eV, or 128% of their measured size. Real liners and caps are often amorphous, and ours are crystals.", "clean_interface": {"method": "r²SCAN", "surface_cells_of_wire_and_partner": [13, 4], "angle_between_their_shortest_lattice_vectors_deg": 13.9, "wire_strain_percent": 0, "partner_principal_strains_percent": [-1.5, -1.5], "wire_thickness_A": 14.8, "partner_thickness_A": 11.1, "wire_atoms_in_a_full_layer": 13, "wire_atoms_added_at_the_interface": 1, "wires_outer_layers": [{"atoms": 1, "spacing_from_the_partners_first_layer_A": -0.61}, {"atoms": 13, "spacing_from_the_partners_first_layer_A": 1.71}], "pairs_across_the_interface": {"Rh-O": {"shortest_A": 1.97, "within_2.5_A": {"pairs_per_nm2": 20.9, "mean_A": 2.13}}, "Rh-Si": {"shortest_A": 2.73, "within_3.04_A": {"pairs_per_nm2": 3.7, "mean_A": 2.9}}}, "work_of_parting_one_layer_within_the_wire_J_m2": 4.72, "found_by": "learned potentials' searches over translations and the number of the wire's atoms, with the lowest forms relaxed in r²SCAN. The orientation and termination were chosen, and the interface was kept sharp."}, "doubts": ["Some of these results are doubtful; see the notes after them."], "in_the_perfect_crystal": [{"defect": "P on a site", "searched": {"PET-MAD": {"starts": 5, "forms": 1}, "r²SCAN": {"forms": 1}}, "forms": [{"form": "A", "P": {"neighbours_A": {"Rh": [2.61, 2.62, 2.63, 2.64, 2.65, 2.67, 2.67, 2.68, 2.68, 2.7, 2.71, 2.71]}, "next_atom_beyond_those_A": 3.76, "Voronoi_volume_A3": 13.4, "from_the_nearest_Rh_site_A": 0.06, "Bader_charge_e": -0.1}, "over_the_lowest_form_eV": {"r²SCAN": 0.0}}], "lowest_form_over_the_lowest_state_of_P_here_eV": {"r²SCAN": 0.0, "PBEsol": 0.0, "RPBE": 0.0}}, {"defect": "P in place of Rh, with one Rh vacancy", "searched": {"PET-MAD": {"starts": 20, "forms": 6, "paths": 21}, "r²SCAN": {"forms": 1, "paths": 2, "further_tops_looked_at": 1}}, "forms": [{"form": "A", "P": {"neighbours_A": {"Rh": [2.26, 2.26, 2.26, 2.27]}, "next_atom_beyond_those_A": 3.0, "Voronoi_volume_A3": 16.0, "from_the_nearest_Rh_site_A": 1.34, "Bader_charge_e": 0.22}, "emptiest_Rh_site_before_it_was_emptied": {"neighbours_A": {"Rh": [2.69, 2.69, 2.69, 2.69, 2.69, 2.69, 2.69, 2.69, 2.69, 2.69, 2.69, 2.69]}, "next_atom_beyond_those_A": 3.8, "Voronoi_volume_A3": 13.7}, "nearest_atom_to_that_site_now_A": 1.35, "P_to_that_A": 1.35, "over_the_lowest_form_eV": {"r²SCAN": 0.0}}], "lowest_form_over_the_lowest_state_of_P_here_eV": {"r²SCAN": 1.33, "PBEsol": 1.72, "RPBE": 1.25}, "main_hops": [{"hop": 1, "between_forms": ["A", "A"], "atoms_that_move_A": [["Rh", 2.58], ["Rh", 2.58], ["P", 1.9]], "P_at_the_top": {"neighbours_A": {"Rh": [2.22, 2.33, 2.33, 2.41, 2.41, 2.62, 2.67, 2.67]}, "next_atom_beyond_those_A": 2.91, "Voronoi_volume_A3": 12.1, "Bader_charge_e": 0.1}, "top_over_its_two_ends_eV": {"r²SCAN": [0.75, 0.75]}, "top_over_the_lowest_form_eV": {"r²SCAN": 0.75}}], "lowest_route_in_any_direction": {"hops_in_a_repeat": 2, "repeat_A": 3.8, "highest_hop": 1, "migration_barrier_eV": {"r²SCAN": 0.75, "PBEsol": 0.8, "RPBE": 0.66}}}, {"defect": "P as an interstitial, or on a site beside an interstitial Rh atom", "searched": {"PET-MAD": {"starts": 41, "forms": 2, "paths": 21}, "r²SCAN": {"forms": 2, "paths": 3}}, "forms": [{"form": "A", "P": {"neighbours_A": {"Rh": [2.15, 2.15, 2.15, 2.15, 2.15, 2.15]}, "next_atom_beyond_those_A": 3.33, "Voronoi_volume_A3": 9.9, "from_the_nearest_Rh_site_A": 1.9, "Bader_charge_e": 0.57}, "over_the_lowest_form_eV": {"r²SCAN": 0.0}}, {"form": "B", "P": {"neighbours_A": {"Rh": [2.06, 2.06, 2.06, 2.06]}, "next_atom_beyond_those_A": 3.16, "Voronoi_volume_A3": 11.9, "from_the_nearest_Rh_site_A": 1.64, "Bader_charge_e": 0.93}, "over_the_lowest_form_eV": {"r²SCAN": 2.03}}], "lowest_form_over_the_lowest_state_of_P_here_eV": {"r²SCAN": 1.03, "PBEsol": 1.43, "RPBE": 0.8}, "main_hops": [{"hop": 1, "between_forms": ["A", "B"], "atoms_that_move_A": [["P", 1.64]], "P_at_the_top": {"neighbours_A": {"Rh": [2.03, 2.03, 2.03, 2.19]}, "next_atom_beyond_those_A": 2.81, "Voronoi_volume_A3": 11.4, "Bader_charge_e": 0.89}, "top_over_its_two_ends_eV": {"r²SCAN": [2.13, 0.11]}, "top_over_the_lowest_form_eV": {"r²SCAN": 2.13}}], "lowest_route_in_any_direction": {"hops_in_a_repeat": 2, "repeat_A": 2.69, "highest_hop": 1, "migration_barrier_eV": {"r²SCAN": 2.13, "PBEsol": 2.21, "RPBE": 1.97}}}], "at_the_interface": [{"defect": "P on a site", "searched": {"PET-MAD": {"starts": 42, "forms": 27}, "r²SCAN": {"forms": 4}}, "forms": [{"form": "A", "P": {"height_A": -0.4, "neighbours_A": {"O": [1.6]}, "next_atom_beyond_those_A": 2.37, "Voronoi_volume_A3": 12.5, "from_the_nearest_Rh_site_A": 0.69, "Bader_charge_e": 0.91}, "host_atoms_well_off_their_sites": 1, "over_the_lowest_form_eV": {"r²SCAN": 0.0}}, {"form": "B", "P": {"height_A": -1.27, "neighbours_A": {"Rh": [2.32, 2.35, 2.41, 2.45, 2.55, 2.64, 2.85, 2.95, 3.01]}, "next_atom_beyond_those_A": 3.37, "Voronoi_volume_A3": 15.3, "from_the_nearest_Rh_site_A": 0.46, "Bader_charge_e": 0.01}, "host_atoms_well_off_their_sites": 1, "over_the_lowest_form_eV": {"r²SCAN": 0.05}}], "lowest_form_over_the_lowest_state_of_P_here_eV": {"r²SCAN": 0.69, "PBEsol": 0.59, "RPBE": 1.1}}, {"defect": "P in place of Rh, with one Rh vacancy", "searched": {"PET-MAD": {"starts": 292, "forms": 386, "paths": 508}, "r²SCAN": {"forms": 31, "paths": 17, "further_tops_looked_at": 13}}, "forms": [{"form": "A", "P": {"height_A": 0.43, "neighbours_A": {"O": [1.55, 1.59]}, "next_atom_beyond_those_A": 2.15, "Voronoi_volume_A3": 10.8, "from_the_nearest_Rh_site_A": 1.92, "Bader_charge_e": 2.02}, "emptiest_Rh_site_before_it_was_emptied": {"height_A": 1.38, "neighbours_A": {"O": [1.97, 2.06, 2.07, 2.1]}, "next_atom_beyond_those_A": 2.46, "Voronoi_volume_A3": 12.4}, "nearest_atom_to_that_site_now_A": 1.77, "P_to_that_A": 3.52, "host_atoms_well_off_their_sites": 2, "over_the_lowest_form_eV": {"r²SCAN": 0.0}}, {"form": "B", "P": {"height_A": -0.5, "neighbours_A": {"O": [1.62]}, "next_atom_beyond_those_A": 2.28, "Voronoi_volume_A3": 12.5, "from_the_nearest_Rh_site_A": 0.54, "Bader_charge_e": 0.93}, "emptiest_Rh_site_before_it_was_emptied": {"height_A": -1.01, "neighbours_A": {"O": [2.04]}, "next_atom_beyond_those_A": 2.59, "Voronoi_volume_A3": 13.3}, "nearest_atom_to_that_site_now_A": 1.86, "P_to_that_A": 2.66, "host_atoms_well_off_their_sites": 1, "over_the_lowest_form_eV": {"r²SCAN": 1.53}}, {"form": "C", "P": {"height_A": -0.31, "neighbours_A": {"O": [1.61]}, "next_atom_beyond_those_A": 2.17, "Voronoi_volume_A3": 11.4, "from_the_nearest_Rh_site_A": 1.04, "Bader_charge_e": 1.08}, "emptiest_Rh_site_before_it_was_emptied": {"height_A": -1.01, "neighbours_A": {"O": [2.04]}, "next_atom_beyond_those_A": 2.59, "Voronoi_volume_A3": 13.3}, "nearest_atom_to_that_site_now_A": 1.75, "P_to_that_A": 3.59, "host_atoms_well_off_their_sites": 1, "over_the_lowest_form_eV": {"r²SCAN": 1.55}}], "lowest_form_over_the_lowest_state_of_P_here_eV": {"r²SCAN": 0.0, "PBEsol": 0.0, "RPBE": 0.0}, "main_hops": [{"hop": 1, "between_forms": ["one that isn't listed", "one that isn't listed"], "atoms_that_move_A": [["P", 3.0], ["O", 1.18], ["O", 1.11], ["O", 1.07], ["Si", 0.94]], "P_at_the_top": {"height_A": -1.22, "neighbours_A": {"O": [2.22], "Rh": [2.28, 2.3, 2.4, 2.49, 2.5]}, "next_atom_beyond_those_A": 2.95, "Voronoi_volume_A3": 14.5, "Bader_charge_e": 0.29}, "top_over_the_lowest_form_eV": {"r²SCAN": 2.26}}, {"hop": 2, "between_forms": ["one that isn't listed", "one that isn't listed"], "atoms_that_move_A": [["P", 2.65], ["O", 1.03]], "P_at_the_top": {"height_A": -1.35, "neighbours_A": {"Rh": [2.19, 2.21, 2.23, 2.31]}, "next_atom_beyond_those_A": 2.82, "Voronoi_volume_A3": 14.8, "Bader_charge_e": 0.26, "moment_muB": -0.0}, "top_over_the_lowest_form_eV": {"r²SCAN": 2.33}}, {"hop": 3, "between_forms": ["C", "B"], "atoms_that_move_A": [["P", 3.0], ["Rh", 1.2], ["O", 1.12]], "P_at_the_top": {"height_A": -0.04, "neighbours_A": {"O": [1.6, 2.04], "Rh": [2.19, 2.24, 2.34]}, "next_atom_beyond_those_A": 3.03, "Voronoi_volume_A3": 11.4, "Bader_charge_e": 1.32}, "top_over_its_two_ends_eV": {"r²SCAN": [0.79, 0.81]}, "top_over_the_lowest_form_eV": {"r²SCAN": 2.34}}, {"hop": 4, "between_forms": ["one that isn't listed", "one that isn't listed"], "atoms_that_move_A": [["Rh", 2.25]], "Rh_at_the_top": {"height_A": -0.85, "neighbours_A": {"O": [2.06], "P": [2.14]}, "next_atom_beyond_those_A": 2.63, "Voronoi_volume_A3": 16.3, "Bader_charge_e": 0.22, "moment_muB": 0.06}, "top_over_the_lowest_form_eV": {"r²SCAN": 2.35}}], "lowest_route_along_[-101]": {"hops_in_a_repeat": 18, "repeat_A": {"[-101]": 2.69, "[1-21]": 9.31}, "highest_hop": 4, "migration_barrier_eV": {"r²SCAN": 2.35, "PBEsol": 2.51, "RPBE": 2.66}}, "lowest_route_along_[1-21]": {"hops_in_a_repeat": 18, "repeat_A": {"[-101]": 2.69, "[1-21]": 9.31}, "highest_hop": 4, "migration_barrier_eV": {"r²SCAN": 2.35, "PBEsol": 2.51, "RPBE": 2.66}}}, {"defect": "P as an interstitial, or on a site beside an interstitial Rh atom", "searched": {"PET-MAD": {"starts": 324, "forms": 167, "paths": 545}, "r²SCAN": {"forms": 29, "paths": 16, "further_tops_looked_at": 14}}, "forms": [{"form": "A", "P": {"height_A": 0.65, "neighbours_A": {"O": [1.59, 1.62]}, "next_atom_beyond_those_A": 2.14, "Voronoi_volume_A3": 10.0, "from_the_nearest_Rh_site_A": 1.97, "Bader_charge_e": 1.88}, "host_atoms_well_off_their_sites": 3, "over_the_lowest_form_eV": {"r²SCAN": 0.0}}, {"form": "B", "P": {"height_A": -1.3, "neighbours_A": {"Rh": [2.15, 2.28, 2.29, 2.33, 2.39, 2.7, 2.73, 2.74]}, "next_atom_beyond_those_A": 3.14, "Voronoi_volume_A3": 12.4, "from_the_nearest_Rh_site_A": 0.55, "Bader_charge_e": 0.22}, "Rh_atom_farthest_off_a_site": {"height_A": 0.39, "neighbours_A": {"O": [1.97, 2.11], "P": [2.15]}, "next_atom_beyond_those_A": 2.43, "Voronoi_volume_A3": 12.9, "from_the_nearest_Rh_site_A": 1.61}, "P_to_that_A": 2.15, "host_atoms_well_off_their_sites": 3, "over_the_lowest_form_eV": {"r²SCAN": 0.86}}, {"form": "C", "P": {"height_A": -1.31, "neighbours_A": {"Rh": [2.17, 2.26, 2.27, 2.3, 2.32]}, "next_atom_beyond_those_A": 2.79, "Voronoi_volume_A3": 12.3, "from_the_nearest_Rh_site_A": 0.85, "Bader_charge_e": 0.24}, "Rh_atom_farthest_off_a_site": {"height_A": 0.3, "neighbours_A": {"O": [2.03, 2.1], "P": [2.17]}, "next_atom_beyond_those_A": 2.4, "Voronoi_volume_A3": 12.8, "from_the_nearest_Rh_site_A": 1.52}, "P_to_that_A": 2.17, "host_atoms_well_off_their_sites": 2, "over_the_lowest_form_eV": {"r²SCAN": 1.03}}], "main_hops": [{"hop": 1, "between_forms": ["one that isn't listed", "C"], "atoms_that_move_A": [["P", 1.57], ["Rh", 1.46], ["Rh", 1.1]], "P_at_the_top": {"height_A": -1.46, "neighbours_A": {"Rh": [2.18, 2.19, 2.21, 2.22, 2.36, 2.5, 2.6]}, "next_atom_beyond_those_A": 3.12, "Voronoi_volume_A3": 11.5, "Bader_charge_e": 0.3}, "top_over_the_lowest_form_eV": {"r²SCAN": 1.51}}, {"hop": 2, "between_forms": ["C", "B"], "atoms_that_move_A": [["P", 2.58], ["Rh", 1.64], ["Rh", 1.55], ["O", 0.91], ["O", 0.82], ["O", 0.8]], "P_at_the_top": {"height_A": -1.2, "neighbours_A": {"Rh": [2.17, 2.18, 2.21, 2.26, 2.43]}, "next_atom_beyond_those_A": 2.71, "Voronoi_volume_A3": 12.1, "Bader_charge_e": 0.33}, "top_over_its_two_ends_eV": {"r²SCAN": [0.55, 0.72]}}], "lowest_route_along_[-101]": {"hops_in_a_repeat": 12, "repeat_A": {"[-101]": 2.69, "[1-21]": 9.31}, "highest_hop": 2}, "lowest_route_along_[1-21]": {"hops_in_a_repeat": 12, "repeat_A": {"[-101]": 2.69, "[1-21]": 9.31}, "highest_hop": 2}}], "result": {"in the perfect crystal": {"carried_in_r²SCAN_by": "P in place of Rh, with one Rh vacancy", "activation_energy_eV": {"r²SCAN": 2.08, "PBEsol": 2.52, "RPBE": 1.9}}, "along [-101]": {"carried_in_r²SCAN_by": "P as an interstitial, or on a site beside an interstitial Rh atom", "activation_energy_eV": {"r²SCAN": 1.94, "PBEsol": 2.25, "RPBE": 2.53}}, "along [1-21]": {"carried_in_r²SCAN_by": "P as an interstitial, or on a site beside an interstitial Rh atom", "activation_energy_eV": {"r²SCAN": 1.94, "PBEsol": 2.25, "RPBE": 2.53}}, "segregation_energy_eV_negative_if_bound": {"r²SCAN": -2.11, "PBEsol": -1.93, "RPBE": -2.51}, "easiest_top_over_the_lowest_state_in_the_perfect_crystal_eV": {"r²SCAN": -0.16, "PBEsol": 0.32, "RPBE": 0.01}, "easiest_direction_less_the_perfect_crystal_eV": {"r²SCAN": -0.13, "PBEsol": -0.28, "RPBE": 0.62}, "agreement": "The methods disagree on the sign. In r²SCAN and PBEsol the activation energy is lower along the interface. In RPBE the activation energy is higher along the interface. They span 0.90 eV, or 145% of the largest.", "with_the_segregation_energy_counted": {"about": "That difference plus the segregation energy is the change in the activation energy of the flux of P, while it's dilute and in equilibrium with the perfect crystal. A strongly bound one soon fills its sites, and then gains less.", "easiest_direction_less_the_perfect_crystal_eV": {"r²SCAN": -2.24, "PBEsol": -2.2, "RPBE": -1.89}, "agreement": "The methods agree on the sign. In r²SCAN, PBEsol and RPBE that flux has a lower activation energy along the interface. They span 0.35 eV, or 16% of the largest."}, "log10_rates": {"about": "The common logarithm of (kT/h) exp(−E/kT), per second, with that activation energy as E. The prefactor is assumed, and entropies and correlation are left out, so it may be off by a few powers of ten.", "at_100_C": {"easiest direction": {"r²SCAN": -13.3, "PBEsol": -17.5, "RPBE": -21.3, "spread": 8.0}, "perfect crystal": {"r²SCAN": -15.2, "PBEsol": -21.1, "RPBE": -12.8, "spread": 8.3}}, "at_400_C": {"easiest direction": {"r²SCAN": -1.4, "PBEsol": -3.7, "RPBE": -5.8, "spread": 4.4}, "perfect crystal": {"r²SCAN": -2.4, "PBEsol": -5.7, "RPBE": -1.1, "spread": 4.6}}}}, "structures": {"of": "P as an interstitial, or on a site beside an interstitial Rh atom, at the interface, relaxed in r²SCAN", "cell_A": [[9.4058, 2.3273, 0.0], [-6.7184, 6.982, 0.0], [1.2485, 0.1723, 25.9086]], "interface_at_z_A": 12.95, "symbols": "Si Si Si Si O O O O O O O O Rh Rh Rh Rh Rh Rh Rh Rh Rh Rh Rh Rh Rh O O O O O O O O Si Si Si Si O O O O O O O O Si Si Si Si O O O O O O O O Si Si Si Si O O O O O O O O Si Si Si Si O O O O O O O O Rh Rh Rh Rh Rh Rh Rh Rh Rh Rh Rh Rh Rh Rh Rh Rh Rh Rh Rh Rh Rh Rh Rh Rh Rh Rh Rh Rh Rh Rh Rh Rh Rh Rh Rh Rh Rh Rh Rh Rh Rh Rh Rh Rh Rh Rh Rh Rh Rh Rh Rh Rh Rh Rh Rh Rh Rh Rh Rh Rh Rh Rh Rh Rh Rh Rh Rh Rh Rh Rh Rh Rh Rh Rh Rh Rh Rh Rh Rh P", "lowest_form_A": [[6.76, 2.8, 22.11], [3.54, 5.82, 22.06], [2.09, 1.31, 22.21], [-1.37, 5.14, 22.06], [6.55, 1.61, 23.21], [3.37, 4.38, 22.75], [-4.51, 6.91, 23.08], [-1.42, 3.8, 22.94], [-1.53, 6.42, 23.09], [1.36, 2.38, 23.24], [3.61, 6.9, 23.31], [6.4, 4.16, 22.87], [-2.98, 6.44, 24.56], [2.43, 1.87, 24.94], [1.06, 4.14, 24.84], [-0.33, 6.39, 24.82], [5.12, 1.81, 24.82], [3.71, 4.15, 24.73], [2.33, 6.46, 24.86], [1.05, 8.77, 24.84], [6.4, 4.16, 24.82], [5.03, 6.44, 24.83], [3.72, 8.83, 24.82], [-0.25, 1.8, 24.83], [-1.66, 4.07, 24.86], [5.16, 1.4, 13.69], [1.12, 3.75, 14.72], [9.17, 1.75, 14.01], [5.63, 5.92, 13.68], [0.48, 6.37, 14.1], [3.88, 3.64, 13.72], [-3.65, 6.2, 14.27], [8.58, 4.42, 14.35], [1.19, 5.36, 15.13], [4.51, 2.55, 14.72], [-3.51, 4.67, 14.84], [9.1, 2.95, 15.03], [5.71, 3.19, 15.6], [2.69, 5.85, 15.41], [1.09, 1.15, 15.59], [-1.91, 4.73, 15.4], [0.38, 5.3, 16.53], [3.58, 1.75, 15.77], [5.1, 6.52, 16.16], [8.15, 2.58, 16.26], [6.65, 2.63, 16.8], [3.63, 6.14, 16.69], [2.25, 1.44, 16.65], [-1.1, 4.78, 16.86], [-0.55, 8.14, 17.25], [3.6, 4.82, 17.6], [-4.47, 7.1, 17.58], [-1.2, 3.29, 17.43], [-1.67, 5.88, 17.9], [2.0, 2.71, 17.6], [3.15, 7.42, 17.56], [6.59, 3.62, 18.06], [-1.02, 7.25, 18.51], [2.63, 3.89, 18.51], [3.85, 8.58, 18.44], [7.3, 4.95, 18.61], [-2.21, 7.97, 19.3], [1.4, 4.71, 19.13], [9.32, 2.47, 19.0], [6.15, 5.99, 18.99], [0.25, 7.0, 19.48], [3.52, 3.36, 19.72], [4.64, 8.0, 19.7], [-1.14, 2.34, 19.88], [1.04, 5.81, 20.26], [4.34, 2.16, 20.41], [5.67, 6.89, 20.23], [9.1, 3.35, 20.34], [5.81, 2.64, 20.82], [2.38, 6.3, 21.02], [1.17, 1.34, 20.88], [-2.48, 5.3, 20.91], [0.08, 5.18, 21.36], [3.58, 1.64, 21.72], [4.93, 5.93, 21.28], [8.28, 2.64, 21.53], [-2.92, 5.52, 1.04], [2.51, 0.87, 1.04], [1.16, 3.21, 1.1], [-0.22, 5.52, 1.02], [-1.54, 7.84, 1.11], [3.83, 3.2, 1.03], [2.48, 5.52, 1.1], [1.16, 7.86, 1.04], [6.52, 3.21, 1.03], [5.14, 5.53, 1.04], [3.85, 7.86, 1.05], [-0.19, 0.85, 1.09], [-1.56, 3.2, 1.09], [-1.55, 4.72, 3.25], [-2.88, 7.06, 3.26], [2.49, 2.4, 3.24], [1.14, 4.74, 3.25], [-0.2, 7.05, 3.24], [5.18, 2.4, 3.26], [3.84, 4.73, 3.24], [2.49, 7.05, 3.26], [7.86, 2.4, 3.23], [6.52, 4.72, 3.25], [-4.24, 4.74, 3.22], [-5.57, 7.06, 3.24], [-0.2, 2.41, 3.25], [-0.2, 3.96, 5.42], [-1.54, 6.28, 5.43], [3.84, 1.63, 5.44], [2.5, 3.96, 5.43], [1.16, 6.29, 5.43], [6.52, 1.63, 5.44], [5.18, 3.96, 5.44], [3.83, 6.29, 5.44], [2.49, 8.61, 5.44], [7.87, 3.95, 5.43], [-2.89, 3.95, 5.42], [-4.23, 6.28, 5.44], [1.15, 1.63, 5.43], [1.14, 3.19, 7.62], [-0.18, 5.52, 7.6], [-1.54, 7.83, 7.64], [3.84, 3.19, 7.62], [2.5, 5.52, 7.64], [1.16, 7.84, 7.64], [6.54, 3.18, 7.63], [5.19, 5.51, 7.62], [3.83, 7.83, 7.63], [-0.19, 0.85, 7.62], [-1.53, 3.18, 7.6], [-2.9, 5.52, 7.6], [2.48, 0.86, 7.63], [2.5, 2.4, 9.8], [1.19, 4.73, 9.83], [-0.19, 7.04, 9.78], [5.18, 2.41, 9.77], [3.83, 4.75, 9.78], [2.49, 7.06, 9.91], [7.87, 2.38, 9.85], [6.52, 4.71, 9.81], [5.17, 7.08, 9.8], [-5.57, 7.04, 9.86], [-0.19, 2.39, 9.75], [-1.58, 4.72, 9.74], [-2.9, 7.06, 9.78], [3.85, 1.6, 11.89], [2.54, 3.98, 12.0], [1.12, 6.3, 12.05], [6.51, 1.66, 11.96], [5.17, 3.97, 11.93], [3.85, 6.32, 11.99], [2.5, 8.64, 12.03], [7.84, 3.95, 11.94], [-4.21, 6.31, 12.09], [1.2, 1.64, 12.0], [-0.24, 4.01, 11.87], [-1.55, 6.24, 11.86], [-1.58, 6.5, 14.32], [-2.88, 3.95, 11.9], [0.36, 2.91, 13.6]], "top_of_the_easiest_route_A": [[6.76, 2.8, 22.11], [3.54, 5.82, 22.06], [2.09, 1.31, 22.21], [-1.37, 5.14, 22.06], [6.55, 1.61, 23.21], [3.37, 4.38, 22.75], [-4.51, 6.91, 23.08], [-1.42, 3.8, 22.94], [-1.53, 6.42, 23.09], [1.36, 2.38, 23.24], [3.61, 6.9, 23.31], [6.4, 4.16, 22.87], [-2.98, 6.44, 24.56], [2.43, 1.87, 24.94], [1.06, 4.14, 24.84], [-0.33, 6.39, 24.82], [5.12, 1.81, 24.82], [3.71, 4.15, 24.73], [2.33, 6.46, 24.86], [1.05, 8.77, 24.84], [6.4, 4.16, 24.82], [5.03, 6.44, 24.83], [3.72, 8.83, 24.82], [-0.25, 1.8, 24.83], [-1.66, 4.07, 24.86], [5.08, 1.42, 13.71], [1.19, 4.05, 14.26], [9.27, 1.71, 13.95], [5.52, 5.98, 13.66], [0.31, 6.63, 14.55], [3.94, 3.72, 13.71], [-3.74, 6.22, 14.28], [8.12, 4.16, 13.97], [1.12, 5.36, 15.19], [4.42, 2.58, 14.73], [-3.61, 4.69, 14.86], [8.9, 3.02, 14.84], [5.56, 3.15, 15.7], [2.6, 5.93, 15.48], [0.78, 1.44, 15.46], [-2.0, 4.74, 15.4], [0.37, 4.97, 16.56], [3.34, 1.8, 15.64], [5.03, 6.52, 16.18], [8.04, 2.49, 16.11], [6.59, 2.54, 16.78], [3.57, 6.1, 16.74], [2.0, 1.49, 16.5], [-1.17, 4.65, 16.86], [-0.6, 8.03, 17.21], [3.55, 4.71, 17.55], [-4.71, 7.06, 17.31], [-1.35, 3.15, 17.36], [-1.66, 5.76, 17.91], [1.89, 2.64, 17.62], [3.09, 7.29, 17.7], [6.59, 3.46, 18.11], [-1.03, 7.15, 18.5], [2.59, 3.8, 18.49], [3.81, 8.56, 18.39], [7.23, 4.84, 18.61], [-2.2, 7.88, 19.33], [1.41, 4.64, 19.18], [9.32, 2.44, 19.02], [6.09, 5.88, 19.0], [0.26, 6.94, 19.44], [3.54, 3.27, 19.67], [4.78, 8.07, 19.58], [-1.16, 2.3, 19.86], [1.05, 5.78, 20.26], [4.36, 2.1, 20.39], [5.68, 6.89, 20.19], [9.1, 3.34, 20.34], [5.81, 2.62, 20.82], [2.38, 6.3, 21.02], [1.17, 1.34, 20.88], [-2.44, 5.26, 20.87], [0.09, 5.19, 21.4], [3.58, 1.62, 21.72], [4.92, 6.0, 21.27], [8.28, 2.64, 21.55], [-2.92, 5.52, 1.04], [2.52, 0.87, 1.04], [1.16, 3.21, 1.1], [-0.21, 5.52, 1.02], [-1.54, 7.84, 1.11], [3.83, 3.2, 1.03], [2.49, 5.52, 1.1], [1.16, 7.86, 1.04], [6.53, 3.21, 1.03], [5.15, 5.53, 1.04], [3.85, 7.86, 1.05], [-0.19, 0.85, 1.1], [-1.55, 3.2, 1.09], [-1.54, 4.73, 3.26], [-2.86, 7.06, 3.27], [2.51, 2.4, 3.24], [1.16, 4.74, 3.26], [-0.19, 7.05, 3.24], [5.2, 2.4, 3.26], [3.85, 4.73, 3.24], [2.5, 7.06, 3.27], [7.88, 2.4, 3.23], [6.54, 4.73, 3.25], [-4.22, 4.75, 3.23], [-5.56, 7.06, 3.24], [-0.18, 2.41, 3.25], [-0.18, 3.96, 5.43], [-1.52, 6.28, 5.44], [3.86, 1.63, 5.45], [2.51, 3.96, 5.43], [1.18, 6.29, 5.44], [6.54, 1.64, 5.44], [5.2, 3.97, 5.43], [3.85, 6.29, 5.44], [2.51, 8.62, 5.46], [7.88, 3.96, 5.44], [-2.88, 3.96, 5.43], [-4.21, 6.28, 5.47], [1.17, 1.62, 5.43], [1.16, 3.17, 7.59], [-0.16, 5.52, 7.6], [-1.52, 7.84, 7.63], [3.84, 3.2, 7.64], [2.53, 5.53, 7.64], [1.17, 7.83, 7.64], [6.55, 3.18, 7.63], [5.2, 5.52, 7.62], [3.85, 7.84, 7.67], [-0.18, 0.85, 7.63], [-1.51, 3.18, 7.63], [-2.85, 5.51, 7.64], [2.51, 0.87, 7.62], [2.54, 2.4, 9.81], [1.22, 4.69, 9.8], [-0.15, 7.04, 9.8], [5.22, 2.41, 9.77], [3.86, 4.76, 9.81], [2.53, 7.05, 9.94], [7.88, 2.37, 9.84], [6.54, 4.72, 9.81], [5.22, 7.08, 9.81], [-5.52, 7.07, 9.84], [-0.17, 2.4, 9.8], [-1.51, 4.7, 9.8], [-2.86, 7.06, 9.79], [3.86, 1.62, 11.89], [2.53, 4.05, 12.14], [1.53, 6.8, 12.88], [6.54, 1.63, 11.98], [5.2, 3.95, 11.93], [3.98, 6.35, 12.02], [2.6, 8.82, 11.95], [7.83, 3.96, 11.96], [-2.8, 3.95, 11.93], [-4.2, 6.36, 12.08], [1.2, 1.74, 11.92], [-0.32, 3.61, 12.98], [-1.57, 6.24, 11.93], [-1.7, 6.55, 14.42], [0.46, 5.27, 11.76]]}, "notes_on_the_results": {"doubts": ["For P as an interstitial, or on a site beside an interstitial Rh atom, at the interface: the host can rebuild around it into a structure that is 0.25 eV lower in r²SCAN, at the relaxations' settings. That was set aside, so its forms here are only metastable, and a route through rebuilt ones might have a lower top.", "For P as an interstitial, or on a site beside an interstitial Rh atom, at the interface: its highest hop along [-101] moves 6 atoms at once, by 8.3 Å in all, in a cell only 9.7 Å wide, so its barrier may depend on that width.", "For P as an interstitial, or on a site beside an interstitial Rh atom, at the interface: its highest hop along [1-21] moves 6 atoms at once, by 8.3 Å in all, in a cell only 9.7 Å wide, so its barrier may depend on that width."]}, "run_times": ["search for forms and paths on the learned potential PET-MAD, 37 runs (107 to 161 atoms): 2 to 2,076 s each on 8 vCPUs (AMD EPYC, AMD EPYC 9755, Intel Xeon).", "search for forms and paths on the learned potential PET-MAD, 4 runs (159 to 161 atoms): 24 to 8,523 s each on 16 vCPUs (AMD EPYC 9755, Intel Xeon).", "r²SCAN relaxations of forms, paths and saddles in the DFT code, 103 runs (159 to 161 atoms): 281 to 7,522 s each on 16 vCPUs (AMD EPYC, Intel Xeon).", "r²SCAN single point, with a search for lower electronic states, in the DFT code, 21 runs (107 to 161 atoms): 38 to 130 s each on one H100.", "PBEsol stresses of the perfect crystal, for its lattice, in the DFT code (1 atoms): 6 s on 16 vCPUs (AMD EPYC).", "PBEsol single point, with a search for lower electronic states, in the DFT code, 14 runs (107 to 161 atoms): 22 to 32 s each on one H100.", "RPBE stresses of the perfect crystal, for its lattice, in the DFT code (1 atoms): 5 s on 16 vCPUs (AMD EPYC).", "RPBE single point, with a search for lower electronic states, in the DFT code, 13 runs (107 to 161 atoms): 24 to 42 s each on one H100.", "force constants on the learned potential PET-MAD, from which DFT's optimiser starts, 8 runs (159 to 161 atoms): 49 to 84 s each on 8 vCPUs (AMD EPYC 9755).", "r²SCAN relaxations of forms, paths and saddles in the DFT code, 10 runs (159 to 161 atoms): 14 to 93 s each on one H100.", "RPBE single point, with a search for lower electronic states, in the DFT code (160 atoms): 27 s on one H200.", "r²SCAN relaxations of forms, paths and saddles in the DFT code, 11 runs (107 to 109 atoms): 266 to 5,908 s each on 8 vCPUs (AMD EPYC, Intel Xeon).", "r²SCAN single point, with a search for lower electronic states, in the DFT code (108 atoms): 37 s on one H200."]}